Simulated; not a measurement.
{"formula": "ZrV2Ru5B2", "space_group": "P4/mbm", "property": "plasma frequency and Fermi velocity", "method": {"name": "r²SCAN", "program": "The DFT code and BoltzTraP2 26.3.1", "known_error": "In our tests on 28 metals, its plasma frequencies missed the measured ones by 13% in the median and were mostly too high, most of all in the magnets Fe and FeSn, at 1.7 and 2.6 times the measured."}, "notes": ["BoltzTraP2 interpolated the bands from 144 irreducible k-points. The sums over the Fermi surface are at 300 K, without spin–orbit coupling. The plasma frequency is Drude's, unscreened. All electrons are taken to have one mean free path λ, which isn't calculated. Correlations that make electrons heavier are left out.", "These are the figures of the magnetic order that is given, and can change much with that order.", "The remaining notes are on the crystal's structure and ground state.", "r²SCAN can give a metal moments that are too large, or that the real one lacks, and can choose the wrong order."], "caution": "The crystal's structure or ground state is in some doubt; see the notes after the results.", "structure": {"cell": {"a": 9.303, "c": 2.991}, "sites": [["Zr", "2a", 0, 0, 0], ["V", "4g", 0.1768, 0.6768, 0], ["Ru", "2c", 0, 0.5, 0.5], ["Ru", "8j", 0.076, 0.2199, 0.5], ["B", "4g", 0.3785, 0.8785, 0]], "relaxed_in": "r²SCAN", "starting_structure": "a guess, made by putting other elements into a known structure and scaling its cell"}, "values": {"plasma_frequency_eV": 2.42, "rms_fermi_velocity_1e5_m_per_s": 3.46, "resistivity_times_mean_free_path_1e-16_ohm_m2": 30.1, "lowest_plasma_frequency_eV": 1.38, "highest_plasma_frequency_eV": 3.71, "resistivity_times_mean_free_path_along_best_axis_1e-16_ohm_m2": 13.1, "resistivity_times_mean_free_path_along_worst_axis_1e-16_ohm_m2": 86.3}, "ground_state": {"method": "r²SCAN", "program": "dft", "energy_above_hull_meV_per_atom": 228, "magnetic_order": "antiferromagnetic", "kind_of_order_is_decided_in_this_method": false}, "notes_on_the_results": {"notes": ["The plasma frequency is 1.38 eV in the ab plane and 3.71 along c, with a root mean square of 2.42. On their own k-mesh, these sums have 0.24 states per eV and atom at the Fermi level.", "The resistivity times λ is 86.3 × 10⁻¹⁶ Ω m² in the ab plane and 13.1 along c, with a harmonic mean of 30.1.", "The remaining notes are on the crystal's structure and ground state.", "The magnetic order is undecided, since the lowest states are too close to rank with confidence."]}, "run_times": {"this_property": ["r²SCAN single point with band energies, 3 runs (20 atoms, 352 k-points, spin-polarised): from 96 s (bands at 144 k-points) to 4.2 min (bands at 320 k-points) on 16 vCPUs (Intel Xeon), summing to 8.2 min.", "BoltzTraP2, band interpolation and Boltzmann transport, 2 runs (20 atoms): 4 s (22 bands, 65 irreducible k-points) and 4 s (24 bands, 144 irreducible k-points) on 4 vCPUs (AMD EPYC).", "Together these used 2.2 vCPU-hours."]}}